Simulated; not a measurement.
{"property": "nucleation of a metal on a surface: a small cluster, flat against heaped", "metal": "Co", "atoms": 2, "substrate": "monolayer WS₂", "series": ["Co clusters on monolayer WS₂, by the number of atoms", "Clusters of 2 atoms on monolayer WS₂, by the metal", "Clusters of 2 Co atoms, by the substrate"], "slab": "It's one free-standing layer. Its cell has 48 atoms.", "method": "Plane-wave PAW DFT, with a dipole correction, a 2×2 k-mesh and 0.03 eV of Gaussian smearing, from which the energies are extrapolated to none. r²SCAN+rVV10 (cutoff 510 eV) chose the structures. PBEsol (420 eV) and rev-vdW-DF2 (420 eV) relaxed those again wherever they give a value, with no wider search. Each of these has its own lattice constant. HSE06+D3(BJ) (420 eV) gives single points on r²SCAN+rVV10's structures. In the DFT code each final energy had a search for lower electronic states with collinear spins, which doesn't try every magnetic order. There is no spin–orbit, zero-point or thermal term, and no vibrations were calculated. The free atom is in each method's lowest state, which needn't be the real atom's.", "search": "The learned potentials PET-MAD-S v1.6.0 and PET-OMat-S v1.0.0 (with D3) and a third one relaxed 350 random, grown and altered starts, and any that split or came within 4.3 Å of its periodic image was dropped. r²SCAN+rVV10 at 450 eV on a 1×1 k-mesh shifted off Γ began to relax 18 of their low structures, and went on with 6, of which 3 had the full settings. A potential also chose some of the relaxations' steps, but every structure here ends on DFT's own forces (at most 0.06 eV/Å, or 0.08 in the other relaxed methods).", "definitions": "A cluster is heaped if an atom sits on top of others, or stands over 1.2 Å above one and clearly further from the slab, so an upright one counts. Any other is called flat, and can be tilted, puckered or even three-dimensional. Either may be a saddle. One under which a bond of the slab has parted counts apart, as reacted. Reactions, alloying and defects weren't searched for. But for their difference, the energies are of the lower of flat and heaped, and a positive binding is a gain.", "known_errors": "This method missed our own marks against measurements. In r²SCAN+rVV10, dimers' binding on metals had a median error of 47% (0.09 eV; always guessing the measured median gives 34%), too strong in 6 of 14, with the right sign in 10 of 11 changes over 0.1 eV. Lone atoms' binding, nearly all on metals, had a median error of 26% (0.53 eV; always guessing the measured median gives 15%), too strong in 21 of 26, with the right sign in 48 of 62 changes over 0.1 eV. Whether the flat cluster of six is the lower gave the observed wetting in 50 of 59 pairs, and wrongly said 'wets' in 9 and 'does not wet' in 0, while guessing that metals alone are wetted gets 50. No nitride, silica or passivated face was among these. A search of twice the effort from another seed, on 25 random pairs of this sort, ended over 0.1 eV lower for 8 of 129 structures and as much higher for 1 (by at most 1.2 eV, or 11% of that one's binding against free atoms). It found 6 forms that the first hadn't, and missed 3. With a denser mesh (and a metal one layer thicker) or a wider sheet, the binding per atom of 12 clusters of four against free atoms moved by at most 0.09 eV (2%). Heaped less flat moved by at most 0.11 eV (10% of its mean size), but for one case whose new search missed the lowest heap, by 2.0 eV.", "doubts": ["Some of these results are doubtful; see the notes after them."], "energies_eV": {"heaped less flat, for the whole cluster (positive if flat is lower)": {"r²SCAN+rVV10": 0.5, "PBEsol": 1.34, "rev-vdW-DF2": 0.81, "HSE06+D3(BJ)": -0.14}, "binding per atom, against lone adatoms": {"r²SCAN+rVV10": 0.21, "PBEsol": 0.3, "rev-vdW-DF2": 0.27, "HSE06+D3(BJ)": 0.24}, "binding of the last atom, against a lone adatom": {"r²SCAN+rVV10": 0.42, "PBEsol": 0.61, "rev-vdW-DF2": 0.55, "HSE06+D3(BJ)": 0.49}, "energy per atom over the bulk metal": {"r²SCAN+rVV10": 2.54, "PBEsol": 2.35, "rev-vdW-DF2": 2.39}, "binding per atom, against free atoms": {"r²SCAN+rVV10": 2.35, "PBEsol": 3.47, "rev-vdW-DF2": 2.78, "HSE06+D3(BJ)": 1.46}}, "agreement_on_the_sign": {"heaped less flat, for the whole cluster (positive if flat is lower)": "the methods disagree", "binding per atom, against lone adatoms": "all 4 methods agree"}, "reacted_over_the_lowest_intact_in_r²SCAN+rVV10_eV": -1.09, "structures_in_r²SCAN+rVV10": {"surface_cell_ang": [[12.68, 0.0], [6.34, 10.98]], "flat": {"shape": "a line", "raised_atoms": 0, "distances_between_neighbours_ang": [2.85], "each_atom's_nearest_in_the_slab_ang": ["S 2.02, S 2.09, S 2.20", "S 2.05, S 2.14, S 2.23"], "heights_over_the_clean_slab's_highest_atom_but_H_ang": [1.0, 1.04], "largest_move_of_a_slab_atom_but_H_ang": 0.17, "bader_charge_e": 0.89, "atoms'_Hirshfeld_moments_muB": [1.0, 1.3], "moment_of_the_cell_muB": 2.0, "highest_filled_and_lowest_empty_level_on_the_mesh_from_the_vacuum_eV": [-4.58, -3.93], "binding_within_the_cluster_lifted_off_and_frozen_eV": 1.32, "binding_of_that_frozen_cluster_to_the_slab_eV": 3.38, "distance_to_its_periodic_image_ang": 9.8, "atoms_from_its_middle_ang": ["Co -1.42 -0.01 -0.02", "Co 1.42 0.01 0.02"], "nearest_slab_atoms_ang": ["S -0.01 1.10 -0.96", "S -1.57 -1.87 -0.96", "S 1.58 -1.88 -0.97", "S -3.16 0.94 -0.99", "S 3.18 0.94 -0.99", "W -1.56 0.01 -2.61", "W 1.57 0.02 -2.60"]}, "heaped": {"shape": "a line", "raised_atoms": 1, "distances_between_neighbours_ang": [2.19], "each_atom's_nearest_in_the_slab_ang": ["S 3.77", "S 2.20, S 2.20, S 2.21"], "heights_over_the_clean_slab's_highest_atom_but_H_ang": [3.36, 1.17], "largest_move_of_a_slab_atom_but_H_ang": 0.09, "bader_charge_e": 0.38, "atoms'_Hirshfeld_moments_muB": [2.6, 1.4], "moment_of_the_cell_muB": 4.0, "highest_filled_and_lowest_empty_level_on_the_mesh_from_the_vacuum_eV": [-4.63, -3.78], "binding_within_the_cluster_lifted_off_and_frozen_eV": 2.01, "binding_of_that_frozen_cluster_to_the_slab_eV": 2.19, "distance_to_its_periodic_image_ang": 12.7, "atoms_from_its_middle_ang": ["Co -0.01 0.06 1.09", "Co 0.01 -0.06 -1.09"], "nearest_slab_atoms_ang": ["S 1.66 0.89 -2.20", "S -1.63 0.89 -2.21", "S 0.01 -1.96 -2.21", "W 0.01 -0.06 -3.78"]}, "reacted": {"shape": "a line", "distances_between_neighbours_ang": [2.3], "each_atom's_nearest_in_the_slab_ang": ["S 2.16", "S 2.11, S 2.24, S 2.24"], "heights_over_the_clean_slab's_highest_atom_but_H_ang": [0.25, 1.24], "slab_bonds_parted": {"S–W": 3}, "largest_move_of_a_slab_atom_but_H_ang": 2.39, "bader_charge_e": 0.94, "atoms'_Hirshfeld_moments_muB": [1.9, 1.9], "moment_of_the_cell_muB": 4.0, "highest_filled_and_lowest_empty_level_on_the_mesh_from_the_vacuum_eV": [-5.88, -4.71], "distance_to_its_periodic_image_ang": 11.0, "atoms_from_its_middle_ang": ["Co 0.90 0.52 -0.49", "Co -0.90 -0.52 0.49"], "nearest_slab_atoms_ang": ["S 0.63 0.36 1.65", "S -2.53 0.37 -0.77", "S -0.94 -2.37 -0.77", "W 2.24 -0.51 -2.43", "W 0.67 2.19 -2.43", "W -0.87 -0.50 -2.33", "S 3.77 0.39 -0.82", "S 2.22 3.07 -0.82", "S 2.22 -2.30 -0.81", "S -0.88 3.07 -0.81"]}}, "states_in_HSE06+D3(BJ)": {"flat": {"moment_of_the_cell_muB": 2.0, "highest_filled_and_lowest_empty_level_on_the_mesh_from_the_vacuum_eV": [-4.3, -3.38]}, "heaped": {"moment_of_the_cell_muB": 4.0, "highest_filled_and_lowest_empty_level_on_the_mesh_from_the_vacuum_eV": [-4.68, -3.4]}, "clean slab": {"band_edges_from_the_vacuum_on_a_3x3_mesh_through_Gamma_eV": [-6.12, -3.79]}, "D3's_part_of_heaped_less_flat_which_can_jump_with_coordination_eV": 0.25}, "lone_adatom": {"binding_against_the_free_atom_eV": {"r²SCAN+rVV10": 2.14, "PBEsol": 3.17, "rev-vdW-DF2": 2.5, "HSE06+D3(BJ)": 1.22}, "in_r²SCAN+rVV10": {"each_atom's_nearest_in_the_slab_ang": ["S 2.09, S 2.09, S 2.16"], "heights_over_the_clean_slab's_highest_atom_but_H_ang": [0.98], "largest_move_of_a_slab_atom_but_H_ang": 0.1, "bader_charge_e": 0.5, "atoms'_Hirshfeld_moments_muB": [1.1], "moment_of_the_cell_muB": 1.0, "highest_filled_and_lowest_empty_level_on_the_mesh_from_the_vacuum_eV": [-4.67, -4.01]}}, "free_atom's_unpaired_electrons": {"r²SCAN+rVV10": 3.0, "PBEsol": 3.0, "rev-vdW-DF2": 3.0, "HSE06+D3(BJ)": 3.0}, "bulk_metal_cohesive_energy_eV": {"r²SCAN+rVV10": 4.89, "PBEsol": 5.82, "rev-vdW-DF2": 5.17}, "fcc_Co_over_the_hcp_that_is_the_reference_eV": {"r²SCAN+rVV10": -0.04, "PBEsol": 0.02, "rev-vdW-DF2": 0.02}, "clean_slab_in_r²SCAN+rVV10": {"band_edges_from_the_vacuum_on_a_3x3_mesh_through_Gamma_eV": [-5.95, -3.98]}, "notes_on_the_results": {"doubts": ["With 2 Co a reacted structure lies lower in r²SCAN+rVV10, so the intact ones that the energies use are only metastable."]}, "run_times": ["relaxations with a learned potential, and not DFT, 6 runs (49 to 50 atoms): 1 to 12 s each on one shared H100.", "search for a cluster's structures on the learned potential PET-MAD-S v1.6.0, 2 runs (49 to 50 atoms): 102 to 175 s each on 8 vCPUs (AMD EPYC, Intel Xeon).", "search for a cluster's structures on the learned potential PET-OMat-S v1.0.0, 2 runs (49 to 50 atoms): 85 to 124 s each on 8 vCPUs (AMD EPYC, Intel Xeon).", "r²SCAN+rVV10 points of a first look at a cluster, in the DFT code, 9 runs (49 to 50 atoms): 68 to 272 s each on 8 vCPUs (AMD EPYC, Intel Xeon).", "r²SCAN+rVV10 points of a first look at a cluster (first steps chosen on PET-MAD-S v1.6.0, corrected to them), in the DFT code, 6 runs (49 to 50 atoms): 90 to 312 s each on 8 vCPUs (AMD EPYC, Intel Xeon).", "r²SCAN+rVV10 points of a first look at a cluster (first steps chosen on PET-OMat-S v1.0.0, corrected to them), in the DFT code, 9 runs (49 to 50 atoms): 80 to 351 s each on 8 vCPUs (AMD EPYC, Intel Xeon).", "r²SCAN+rVV10 points that relax a cluster (first steps chosen on PET-MAD-S v1.6.0, corrected to them), in the DFT code, 3 runs (49 to 50 atoms): 46 to 135 s each on 8 vCPUs (AMD EPYC, Intel Xeon).", "r²SCAN+rVV10 points that relax a cluster (first steps chosen on PET-OMat-S v1.0.0, corrected to them), in the DFT code, 4 runs (50 atoms): 146 to 3,079 s each on 8 vCPUs (AMD EPYC, Intel Xeon).", "r²SCAN+rVV10 points that relax a cluster, with the search for lower states (first steps chosen on PET-MAD-S v1.6.0, corrected to them), in the DFT code, 2 runs (50 atoms): 362 to 624 s each on 16 vCPUs (AMD EPYC, Intel Xeon 6975P-C).", "r²SCAN+rVV10 points that relax a cluster, with the search for lower states (first steps chosen on PET-OMat-S v1.0.0, corrected to them), in the DFT code (50 atoms): 5,095 s on 16 vCPUs (Intel Xeon).", "PBEsol points that relax a cluster, with the search for lower states (first steps chosen on PET-MAD-S v1.6.0, corrected to them), in the DFT code (50 atoms): 1,660 s on 16 vCPUs (Intel Xeon).", "rev-vdW-DF2 points that relax a cluster, with the search for lower states (first steps chosen on PET-MAD-S v1.6.0, corrected to them), in the DFT code (50 atoms): 244 s on 16 vCPUs (AMD EPYC).", "HSE06+D3(BJ) single point of a cluster on its slab, with the search for lower states, in the DFT code, 2 runs (50 atoms): 3,181 to 5,283 s each on 32 vCPUs (AMD EPYC 9755, Intel Xeon).", "r²SCAN+rVV10 single points of a cluster lifted off its slab, with the search for lower states, in the DFT code, 2 runs (2 atoms): 255 to 313 s each on 8 vCPUs (AMD EPYC, Intel Xeon).", "PBEsol points that relax a cluster, with the search for lower states (first steps chosen on PET-OMat-S v1.0.0, corrected to them), in the DFT code (50 atoms): 500 s on 16 vCPUs (Intel Xeon).", "rev-vdW-DF2 points that relax a cluster, with the search for lower states (first steps chosen on PET-OMat-S v1.0.0, corrected to them), in the DFT code (50 atoms): 1,169 s on 16 vCPUs (Intel Xeon).", "r²SCAN+rVV10 scan of a sheet's lattice constant in the DFT code (3 atoms): 13 s on 8 vCPUs (AMD EPYC).", "r²SCAN+rVV10 relaxation of a clean slab (48 atoms): 75 s on 16 vCPUs (AMD EPYC).", "test of whether clusters break a slab's bonds, on the learned potential PET-MAD-S v1.6.0 (52 atoms): 294 s on 4 vCPUs (AMD EPYC).", "test of whether clusters break a slab's bonds, on the learned potential PET-OMat-S v1.0.0 (52 atoms): 89 s on 4 vCPUs (AMD EPYC).", "drawing of a cluster's random starts, 14 runs (49 to 54 atoms): 1 to 4 s each on 4 vCPUs (AMD EPYC, Intel Xeon).", "r²SCAN+rVV10 points that relax a cluster, in the DFT code (49 atoms): 182 s on 8 vCPUs (AMD EPYC).", "r²SCAN+rVV10 points that relax a cluster, with the search for lower states, in the DFT code (49 atoms): 266 s on 16 vCPUs (Intel Xeon).", "PBEsol scan of a sheet's lattice constant in the DFT code (3 atoms): 12 s on 8 vCPUs (AMD EPYC).", "PBEsol relaxation of a clean slab, 2 runs (48 atoms): 8 to 68 s each on 16 vCPUs (AMD EPYC).", "PBEsol points that relax a cluster, with the search for lower states, in the DFT code (49 atoms): 339 s on 16 vCPUs (Intel Xeon).", "rev-vdW-DF2 scan of a sheet's lattice constant in the DFT code (3 atoms): 23 s on 8 vCPUs (AMD EPYC).", "rev-vdW-DF2 relaxation of a clean slab, 2 runs (48 atoms): 11 to 86 s each on 16 vCPUs (AMD EPYC, Intel Xeon).", "rev-vdW-DF2 points that relax a cluster, with the search for lower states, in the DFT code (49 atoms): 255 s on 16 vCPUs (Intel Xeon).", "HSE06+D3(BJ) single point of a cluster on its slab, with the search for lower states, in the DFT code (49 atoms): 35 s on one H200.", "r²SCAN+rVV10 single point of a clean slab, with the search for lower states, in the DFT code (48 atoms): 174 s on 16 vCPUs (Intel Xeon).", "r²SCAN+rVV10 states of a free atom in the DFT code (1 atoms): 152 s on 8 vCPUs (AMD EPYC).", "r²SCAN+rVV10 relaxation of a bulk metal in the DFT code, 2 runs (1 to 2 atoms): 13 to 14 s each on 8 vCPUs (AMD EPYC).", "r²SCAN+rVV10 single point of a clean slab, for its band edges, in the DFT code (48 atoms): 8 s on one H200.", "PBEsol single point of a clean slab, with the search for lower states, in the DFT code (48 atoms): 32 s on 16 vCPUs (AMD EPYC).", "PBEsol states of a free atom in the DFT code (1 atoms): 26 s on 8 vCPUs (AMD EPYC).", "PBEsol relaxation of a bulk metal in the DFT code, 2 runs (1 to 2 atoms): 9 to 10 s each on 8 vCPUs (AMD EPYC).", "rev-vdW-DF2 single point of a clean slab, with the search for lower states, in the DFT code (48 atoms): 40 s on 16 vCPUs (AMD EPYC).", "rev-vdW-DF2 states of a free atom in the DFT code (1 atoms): 109 s on 8 vCPUs (AMD EPYC).", "rev-vdW-DF2 relaxation of a bulk metal in the DFT code, 2 runs (1 to 2 atoms): 8 to 12 s each on 8 vCPUs (AMD EPYC).", "HSE06+D3(BJ) single point of a clean slab, with the search for lower states, in the DFT code (48 atoms): 23 s on one H200.", "HSE06+D3(BJ) states of a free atom in the DFT code (1 atoms): 49 s on 8 vCPUs (AMD EPYC).", "HSE06+D3(BJ) single point of a clean slab, for its band edges, in the DFT code (48 atoms): 8 s on one H200."]}